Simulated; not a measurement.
{"formula": "ScSiTe3", "space_group": "P-31m", "property": "infrared spectrum", "method": {"name": "r²SCAN+rVV10, from the harmonic vibrations at Γ and the Born charges, with the response to a field in r²SCAN", "program": "dft", "known_error": "In our tests of r²SCAN on 200 measured infrared and Raman lines of 41 crystals, half of the frequencies were within 1.6% and nine in ten within 7%, soft ones worst, but no intensity was compared with a measurement."}, "notes": ["By symmetry, the optical modes are 3A1g + 5Eg, seen in Raman spectra alone; 3A2u + 4Eu, seen in infrared spectra alone; and A1u + 2A2g, seen in neither.", "The lines are at their harmonic, transverse frequencies. Stability away from Γ wasn't calculated. Only some are described one by one, mostly the strongest. Intensities are areas, averaged over directions and for a mole of the formula as it's written. A relative one has the largest as 100, and is null where symmetry forbids the line. Brackets give the direction of the field that is absorbed. Only the main shares of the kinetic energy are given.", "The values leave out spin–orbit coupling.", "The remaining notes are on the crystal's structure and ground state.", "Without spin–orbit coupling, a narrow gap in r²SCAN+rVV10 of a compound of Sb, Te, Hg or Tl can be too wide as well as too narrow.", "With spin–orbit coupling a gap in r²SCAN+rVV10 is usually too narrow, so it needn't be nearer the real one than the gap without."], "values": {"infrared_active_lines": 7, "strongest_line_cm-1": 183, "its_intensity_km_per_mol": 853, "total_intensity_km_per_mol": 1391, "highest_polar_longitudinal_frequency_cm-1": 369, "lines": [{"frequency_cm-1": 58, "symmetry": "A2g", "relative_intensity": null, "raman_active": false, "kinetic_energy": "Te 87%", "motion": "turns Si₂Te₆ groups"}, {"frequency_cm-1": 183, "symmetry": "Eu (⊥ c)", "relative_intensity": 100, "raman_active": false, "kinetic_energy": "Sc 85%, Te 15%", "motion": "stretches Sc–Te"}, {"frequency_cm-1": 264, "symmetry": "A2u (∥ c)", "relative_intensity": 7, "raman_active": false, "kinetic_energy": "Sc 59%, Si 25%, Te 16%", "motion": "stretches Sc–Te"}, {"frequency_cm-1": 357, "symmetry": "Eu (⊥ c)", "relative_intensity": 55, "raman_active": false, "kinetic_energy": "Si 87%", "motion": "stretches Si–Te antisymmetrically"}, {"frequency_cm-1": 518, "symmetry": "A1g", "relative_intensity": null, "raman_active": true, "kinetic_energy": "Si 99%", "motion": "stretches Si–Si"}], "all_absorbing_lines_cm-1": [75, 93, 110, 183, 210, 264, 357], "their_relative_intensities": [0, 0, 0, 100, 1, 7, 55]}, "structure": {"cell": {"a": 7.023, "c": 7.161}, "sites": [["Sc", "2c", "1/3", "2/3", 0], ["Si", "2e", 0, 0, 0.1596], ["Te", "6k", 0.3433, 0, 0.2591]], "relaxed_in": "r²SCAN+rVV10", "starting_structure": "a guess, made by putting other elements into another crystal's structure, and relaxing or resizing it with learned potentials"}, "ground_state": {"method": "r²SCAN+rVV10", "program": "dft", "energy_above_hull_meV_per_atom": 0, "magnetic_order": "none"}, "notes_on_the_results": {"notes": ["The Born charges, as means over directions and each element's atoms, are 3.05 for Sc, 1.87 for Si and −1.64 for Te."]}, "run_times": {"this_property": ["r²SCAN+rVV10 finite-difference Γ-point phonons with their ground state (10 atoms, 81 k-points): 3.4 min on 16 vCPUs (AMD EPYC).", "r²SCAN DFPT permittivity and Born charges with their ground state (10 atoms, 81 k-points, 160-point k-mesh for the field's response in a reduced basis): 4.2 min on 16 vCPUs (AMD EPYC).", "Together these used 2.0 vCPU-hours."]}}